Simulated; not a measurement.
{"material": "Fd-3m ZrMo₂(110) on Pnma Ca₂Si(011)", "family": "metals on semiconductors and insulators", "design": {"substrate": "Ca2Si", "film": "ZrMo2", "fit": 1}, "method": "One abrupt interface between two stoichiometric slabs in vacuum, at 0 K, with the film strained to the substrate. Indices are on the axes of each space group's standard setting. Each crystal was relaxed beforehand in r²SCAN+rVV10 in VASP. The learned potential PET-MAD ranked its faces and endings, and with D3 chose the arrangement, and but for magnetic metals and some other magnets set the film's thinning and inner displacements and each slab's far face, which DFT holds as they are. r²SCAN+rVV10 in our DFT code (PAW, 480 eV, dipole correction) relaxed up to 6 Å on each side of the interface, and the same atoms of each slab alone, for up to three pairs of endings. The values are those of the pair with the highest work of separation less the cost of its two cuts, which is the potential's less what the bare slabs gain in DFT. Band edges are those of the unstrained bulk crystals in HSE06, plus any spin–orbit shift from r²SCAN in VASP, lined up by the atoms' potentials in each slab's middle, and followed to the interface along any field there.", "check_against_measurements": {"summary": "The barriers were compared with published measurements on 249 pairs, whatever face was measured and with a pair's two barriers related by its measured gap, and were 0.45 eV off for electrons and 0.53 for holes (root mean square), with the largest misses on wide gaps. Their differences between two substrates under one metal beat predicting none, though for electrons only narrowly without the gaps of over 5 eV, but those between two metals on one substrate didn't: they were 0.44 eV off against 0.38, though 70% of those measured at 0.2 eV or more had the right sign. The works were compared with those of 62 pairs, mostly from liquid drops on ceramics or glass and then raised by 28% (the median by which the solid metals' calculated surface energies exceed their liquids' measured surface tensions), and were 0.76 J/m² too high on average, most of all on nitrides, SiC and diamond, and their differences were worse than predicting none (1.04 against 0.54 J/m²). The dipole is unchecked. Where two metals' barriers were calculated to differ by 0.65 eV or more, the measured difference was typically a third of that, so a ranking of metals is the calculation's, and may not hold in real contacts. The 25 electron barriers that were calculated at 0.6 eV or less, with 1.5 eV or more for holes, were 0.5 eV too low on average. About a fifth of the library was added after this comparison: most of its magnets, ordered alloys and semimetals, every crystal of over 24 atoms, and those with Pr, Nd or a noble gas. Eleven electron barriers with those metals, seven of them Cr's, were then 0.77 eV off, or 0.43 without Cr on BN, which was 2.2 eV too low. Three more were stopped unfinished.", "properties": {"electron barrier": {"bar": "missed, with an error in a change of substrate of 0.63 eV, against a bar of 0.40 and 1.31 for predicting no change", "least_change_taken_as_resolved": "0.65 eV"}, "hole barrier": {"bar": "missed, with an error in a change of substrate of 0.80 eV, against a bar of 0.40 and 1.71 for predicting no change", "least_change_taken_as_resolved": "0.8 eV"}}, "failed": {"a barrier's change between two metals on one substrate": "an error of 0.44 eV, against a bar of 0.40 and 0.38 for predicting no change", "work of separation": "an error in a change of 1.04 J/m², against a bar of 0.45 and 0.54 for predicting no change"}}, "known_limit": "Against measurements of liquid metals on crystals with a gap, this method's works of separation did worse than predicting no change. They are those of ideal, clean faces, and can be many times the measured ones, above all on diamond, SiC and nitrides.", "warnings": ["Nothing tests how far the two crystals would react in time, or whether this interface could be grown. Other faces, endings or oxygen contents can give very different values."], "caution": "Some of these results are doubtful; see the notes after them.", "substrate": {"formula": "Ca2Si", "space_group": "Pnma", "lattice_lengths_A": [7.59, 4.809, 8.998], "face": "(011)", "cells_in_the_ending": 1, "outer_planes_before_relaxing": "Ca₂, Ca₂Si₂ at 1.1 Å, Ca₂Si₂ at 2.5 Å", "on_the_relaxed_bare_face": "each element's outermost atom lies at a depth of 0.0 Å for Ca and 0.9 Å for Si", "hse06_gap_eV": 0.68, "r2scan_rvv10_gap_without_spin_orbit_coupling_eV": 0.5, "spin_orbit_coupling_included": false, "bare_ionisation_energy_eV": 2.51, "bare_electron_affinity_eV": 1.84}, "film": {"formula": "ZrMo2", "space_group": "Fd-3m", "lattice_lengths_A": [7.587, 7.587, 7.587], "face": "(110)", "cells_in_the_ending": 1, "outer_planes_before_relaxing": "Zr₂Mo₂, Mo₂ at 1.3 Å, Zr₂Mo₂ at 2.7 Å", "on_the_relaxed_bare_face": "each element's outermost atom lies at a depth of 0.0 Å for Mo and 0.1 Å for Zr", "note": "The lattice lengths are the unstrained crystal's, and the bare levels the strained film's.", "bare_work_function_eV": 4.05}, "fit": "2 cells of ZrMo₂(110) on 1 of Ca₂Si(011), with [001] along [100], in 77.4 Å² and 132 atoms; the film is strained by +0.0% and −4.9% in the plane and +2.2% along its normal", "values": {"electron_barrier_eV": 0.3, "hole_barrier_eV": 0.38, "work_of_separation_J_per_m2": 2.5, "shortest_distance_across_A": 2.63, "interface_dipole_eV": 1.91}, "standard_errors": {}, "definitions": {"electron_barrier_eV": "The substrate's conduction edge less the Fermi level.", "hole_barrier_eV": "The Fermi level less the substrate's valence edge.", "work_of_separation_J_per_m2": "The energy to part the interface into two relaxed slabs, with the film still strained.", "shortest_distance_across_A": "The shortest distance between an atom of the substrate and one of the film.", "interface_dipole_eV": "How far joining raises the film's levels against the substrate's, from where a common vacuum level puts them."}, "search": ["the learned potential PET-MAD, with D3's dispersion, relaxed 30 placings of 3 pairs of endings, and has a work of separation of 2.57 J/m² for this one", "Ca₂Si ends, before relaxing and in one cell of its face, in Ca₂, Ca₂Si₂ at 1.1 Å, Ca₂Si₂ at 2.5 Å", "ZrMo₂ ends, before relaxing and in one cell of its face, in Zr₂Mo₂, Mo₂ at 1.3 Å, Zr₂Mo₂ at 2.7 Å"], "other_endings": ["in the same DFT with ZrMo₂ ending in Mo₂, Zr₂Mo₂ at 1.3 Å, Mo₂ at 2.7 Å, which ranks 0.36 J/m² behind: electron barrier 0.46 eV, hole barrier 0.22 eV, dipole +1.60 eV and work of separation 2.21 J/m², with a bare work function of 3.89 eV for ZrMo₂ and Mo–Si nearest across (its joined cell's furthest atom, of Ca, moved 0.80 Å)", "in the same DFT with ZrMo₂ ending in Mo, Zr₂Mo₂ at 1.3 Å, Mo₂ at 2.7 Å (the cut goes through a plane of Mo₂, and leaves it partly filled, with Mo), which ranks 0.37 J/m² behind: electron barrier 0.66 eV, hole barrier 0.02 eV, dipole +1.61 eV and work of separation 2.17 J/m², with a bare work function of 4.11 eV for ZrMo₂ and Mo–Si nearest across (its joined cell's furthest atom, of Ca, moved 1.57 Å; less sure, for charge in r²SCAN's own bands and a rearranged joined cell)"], "bonding": "shortest distance across 2.63 Å (Mo–Si, the film's atom first); contacts within 1.17 times their covalent radii and 0.7 Å of both atoms' shortest: Mo–Si 5.2 per nm² at 2.63–2.65 Å, Zr–Si 2.6 per nm² at 3.00–3.08 Å, Mo–Ca 10.3 per nm² at 3.19–3.48 Å, Zr–Ca 15.5 per nm² at 3.24–3.48 Å", "structure": {"cell_A": [[7.59, 0.0, 0.0], [0.0, 10.203, 0.0], [0.0, 0.0, 51.2]], "symbols": "Ca Ca Ca Ca Si Si Si Si Ca Ca Ca Ca Ca Ca Ca Ca Si Si Si Si Ca Ca Ca Ca Ca Ca Ca Ca Si Si Si Si Ca Ca Ca Ca Ca Ca Ca Ca Si Si Si Si Ca Ca Ca Ca Ca Ca Ca Ca Si Si Si Si Ca Ca Ca Ca Ca Ca Ca Ca Si Si Si Si Ca Ca Ca Ca Mo Mo Zr Zr Mo Mo Mo Mo Zr Zr Mo Mo Mo Mo Zr Zr Mo Mo Mo Mo Zr Zr Mo Mo Mo Mo Zr Zr Mo Mo Mo Mo Zr Zr Mo Mo Mo Mo Zr Zr Mo Mo Mo Mo Zr Zr Mo Mo Mo Mo Zr Zr Mo Mo Mo Mo Zr Zr Mo Mo", "substrate_atoms": 72, "positions_from_the_learned_potential_A": [[3.22, 3.83, 6.76], [0.57, 8.94, 6.77], [5.1, 6.7, 7.46], [6.28, 1.59, 7.46], [1.71, 1.43, 7.71], [2.09, 6.53, 7.71], [5.49, 4.1, 8.84], [5.89, 9.21, 8.84], [2.96, 9.15, 8.88], [0.84, 4.05, 8.88], [3.78, 2.07, 10.1], [0.02, 7.17, 10.11], [3.61, 5.92, 10.58], [0.19, 0.82, 10.58], [4.97, 9.04, 11.71], [6.42, 3.94, 11.71], [1.87, 3.71, 11.83], [1.92, 8.81, 11.83], [5.72, 6.5, 13.07], [5.67, 1.4, 13.07], [2.62, 1.17, 13.19], [1.17, 6.27, 13.19], [3.94, 4.25, 14.27], [7.44, 9.35, 14.27], [3.65, 8.22, 14.88], [0.15, 3.12, 14.88], [4.97, 1.11, 15.95], [6.42, 6.21, 15.95], [1.87, 5.98, 16.08], [1.92, 0.88, 16.08], [5.72, 8.76, 17.31], [5.67, 3.66, 17.31], [2.62, 3.43, 17.44], [1.17, 8.53, 17.44], [3.94, 6.52, 18.51], [7.44, 1.42, 18.51], [3.65, 0.28, 19.12], [0.15, 5.39, 19.12], [4.97, 3.37, 20.19], [6.42, 8.47, 20.19], [1.87, 8.24, 20.32], [1.92, 3.14, 20.32], [5.72, 0.83, 21.55], [5.67, 5.93, 21.55], [2.62, 5.7, 21.68], [1.17, 0.6, 21.68], [3.94, 8.79, 22.75], [7.44, 3.69, 22.75], [3.65, 2.55, 23.36], [0.15, 7.65, 23.36], [4.97, 5.64, 24.43], [6.42, 0.54, 24.43], [1.87, 0.31, 24.56], [1.92, 5.41, 24.56], [5.72, 3.09, 25.8], [5.67, 8.2, 25.8], [2.55, 7.98, 25.88], [1.08, 2.86, 25.91], [3.91, 0.72, 26.71], [7.44, 5.83, 27.26], [3.57, 4.93, 27.09], [0.2, 10.12, 27.68], [4.87, 7.94, 28.83], [0.03, 2.83, 30.38], [2.24, 2.66, 28.57], [2.03, 7.81, 28.7], [5.95, 5.37, 30.17], [6.04, 0.24, 30.22], [2.94, 0.2, 30.25], [2.87, 5.33, 30.3], [5.02, 2.78, 29.04], [7.44, 7.86, 30.53], [7.15, 2.78, 44.43], [3.25, 0.23, 44.44], [2.35, 2.79, 43.26], [0.46, 0.24, 43.25], [5.19, 1.5, 43.32], [5.2, 4.05, 43.32], [3.28, 0.24, 41.92], [7.11, 2.79, 41.92], [6.14, 0.24, 40.58], [4.26, 2.79, 40.58], [1.4, 4.06, 40.56], [1.41, 1.51, 40.56], [7.09, 2.79, 39.21], [3.3, 0.24, 39.21], [2.35, 2.79, 37.84], [0.45, 0.24, 37.84], [5.2, 1.51, 37.84], [5.2, 4.06, 37.84], [3.29, 0.23, 36.48], [7.11, 2.79, 36.48], [6.14, 0.24, 35.11], [4.26, 2.79, 35.13], [1.42, 4.06, 35.11], [1.43, 1.51, 35.11], [7.13, 2.78, 33.71], [3.31, 0.22, 33.67], [2.48, 2.77, 32.49], [0.38, 0.25, 32.52], [5.23, 1.56, 32.35], [5.21, 4.03, 32.34], [7.15, 7.88, 44.43], [3.25, 5.33, 44.44], [2.35, 7.89, 43.26], [0.46, 5.34, 43.25], [5.19, 6.61, 43.32], [5.2, 9.16, 43.32], [3.28, 5.34, 41.92], [7.11, 7.89, 41.92], [6.14, 5.34, 40.58], [4.26, 7.89, 40.58], [1.4, 9.16, 40.56], [1.41, 6.61, 40.56], [7.09, 7.89, 39.21], [3.3, 5.34, 39.21], [2.35, 7.89, 37.84], [0.45, 5.34, 37.84], [5.2, 6.61, 37.84], [5.2, 9.16, 37.84], [3.29, 5.34, 36.48], [7.1, 7.89, 36.48], [6.13, 5.33, 35.12], [4.25, 7.89, 35.13], [1.41, 9.16, 35.11], [1.41, 6.61, 35.12], [7.11, 7.89, 33.72], [3.3, 5.34, 33.67], [2.43, 7.88, 32.47], [0.37, 5.33, 32.55], [5.17, 6.63, 32.36], [5.18, 9.15, 32.37]], "relaxed_positions_A": [[3.22, 3.83, 6.76], [0.57, 8.94, 6.77], [5.1, 6.7, 7.46], [6.28, 1.59, 7.46], [1.71, 1.43, 7.71], [2.09, 6.53, 7.71], [5.49, 4.1, 8.84], [5.89, 9.21, 8.84], [2.96, 9.15, 8.88], [0.84, 4.05, 8.88], [3.78, 2.07, 10.1], [0.02, 7.17, 10.11], [3.61, 5.92, 10.58], [0.19, 0.82, 10.58], [4.97, 9.04, 11.71], [6.42, 3.94, 11.71], [1.87, 3.71, 11.83], [1.92, 8.81, 11.83], [5.72, 6.5, 13.07], [5.67, 1.4, 13.07], [2.62, 1.17, 13.19], [1.17, 6.27, 13.19], [3.94, 4.25, 14.27], [7.44, 9.35, 14.27], [3.65, 8.22, 14.88], [0.15, 3.12, 14.88], [4.97, 1.11, 15.95], [6.42, 6.21, 15.95], [1.87, 5.98, 16.08], [1.92, 0.88, 16.08], [5.72, 8.76, 17.31], [5.67, 3.66, 17.31], [2.62, 3.43, 17.44], [1.17, 8.53, 17.44], [3.94, 6.52, 18.51], [7.44, 1.42, 18.51], [3.65, 0.28, 19.12], [0.15, 5.39, 19.12], [4.97, 3.37, 20.19], [6.42, 8.47, 20.19], [1.87, 8.24, 20.32], [1.92, 3.14, 20.32], [5.72, 0.83, 21.55], [5.67, 5.93, 21.55], [2.62, 5.7, 21.68], [1.17, 0.6, 21.68], [3.94, 8.79, 22.75], [7.44, 3.69, 22.75], [3.65, 2.55, 23.36], [0.15, 7.65, 23.36], [4.97, 5.64, 24.43], [6.42, 0.54, 24.43], [1.87, 0.31, 24.56], [1.92, 5.41, 24.56], [5.72, 3.09, 25.8], [5.67, 8.2, 25.8], [2.54, 7.98, 25.87], [1.08, 2.86, 25.92], [3.91, 0.71, 26.73], [7.44, 5.83, 27.29], [3.54, 4.95, 27.09], [0.2, 10.1, 27.69], [4.87, 7.94, 28.84], [0.05, 2.82, 30.41], [2.25, 2.66, 28.58], [2.04, 7.78, 28.68], [5.98, 5.36, 30.22], [6.07, 0.24, 30.27], [2.93, 0.19, 30.27], [2.87, 5.32, 30.33], [5.04, 2.78, 29.02], [7.48, 7.86, 30.55], [7.14, 2.78, 44.54], [3.25, 0.23, 44.55], [2.34, 2.79, 43.36], [0.45, 0.23, 43.36], [5.19, 1.5, 43.43], [5.19, 4.05, 43.43], [3.28, 0.23, 42.03], [7.11, 2.78, 42.03], [6.14, 0.23, 40.69], [4.25, 2.79, 40.69], [1.4, 4.06, 40.67], [1.4, 1.51, 40.67], [7.09, 2.79, 39.32], [3.3, 0.23, 39.32], [2.35, 2.78, 37.95], [0.45, 0.23, 37.95], [5.19, 1.51, 37.95], [5.19, 4.06, 37.94], [3.3, 0.23, 36.57], [7.09, 2.78, 36.57], [6.14, 0.24, 35.17], [4.25, 2.78, 35.18], [1.41, 4.05, 35.2], [1.42, 1.51, 35.2], [7.13, 2.78, 33.77], [3.3, 0.23, 33.73], [2.48, 2.77, 32.57], [0.37, 0.24, 32.59], [5.22, 1.57, 32.37], [5.2, 4.01, 32.37], [7.14, 7.88, 44.54], [3.25, 5.33, 44.55], [2.34, 7.89, 43.36], [0.45, 5.34, 43.36], [5.19, 6.6, 43.43], [5.19, 9.15, 43.43], [3.28, 5.33, 42.03], [7.11, 7.88, 42.03], [6.14, 5.34, 40.69], [4.25, 7.89, 40.69], [1.4, 9.16, 40.67], [1.4, 6.61, 40.67], [7.09, 7.89, 39.32], [3.3, 5.33, 39.32], [2.35, 7.88, 37.95], [0.45, 5.33, 37.95], [5.19, 6.61, 37.95], [5.19, 9.16, 37.94], [3.3, 5.33, 36.57], [7.09, 7.88, 36.57], [6.14, 5.33, 35.18], [4.24, 7.89, 35.17], [1.41, 9.16, 35.2], [1.41, 6.61, 35.2], [7.11, 7.89, 33.78], [3.29, 5.34, 33.73], [2.43, 7.88, 32.55], [0.35, 5.32, 32.61], [5.17, 6.65, 32.38], [5.18, 9.13, 32.39]], "largest_force_eV_per_A": 0.051}, "notes_on_the_results": {"warnings": ["The joined cell has rearranged, moving an atom of Ca in Ca₂Si by 2.5 Å, and another search could end elsewhere."]}, "run_times": ["structure search with the learned potential PET-MAD and D3 (132 atoms): 382 s on 16 vCPUs (AMD EPYC).", "r²SCAN+rVV10 potentials and edges of a bulk crystal in our DFT code (12 atoms): 7 s on 16 vCPUs (AMD EPYC).", "HSE06 band edges of a bulk crystal in our DFT code (12 atoms): 19 s on 16 vCPUs (Intel Xeon).", "r²SCAN+rVV10 relaxation of a slab in our DFT code, 7 runs (60 to 132 atoms): 45 to 603 s each on 16 vCPUs (AMD EPYC, Intel Xeon).", "r²SCAN+rVV10 single point of a slab in our DFT code, 3 runs (132 atoms): 246 to 345 s each on 60 vCPUs (Intel Xeon).", "r²SCAN+rVV10 single point of a slab in our DFT code, 4 runs (60 to 72 atoms): 37 to 139 s each on 16 vCPUs (AMD EPYC)."]}